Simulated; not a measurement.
{"property": "energy of slip along a plane", "host": "CdTe", "host_structure": "zinc-blende", "slip": "slip by 1/2[1 -1 0] on (1 1 0)", "series": ["The slip by 1/2[1 -1 0] on (1 1 0) in zinc-blende crystals", "Slip in zinc-blende CdTe"], "definition": "It's the generalised stacking-fault energy: the excess over the perfect crystal, for each unit of area, as the crystal above a plane slips on that below. Its highest value is the unstable fault energy, and isn't a dislocation's Peierls barrier. On the straight path the atoms and the cell relax only along the normal. Its second half mirrors its first. On the free path they also relax sideways, at right angles to the vector. No atom relaxes along the vector, and the plane keeps its smallest cell, so a lower route may exist.", "method": "r²SCAN, with plane waves and PAW, in a leaning periodic cell of 18 atoms with no vacuum, and one slip plane in its 21 Å. The learned potential PET-MAD mapped 187 shifts, up to 1.6 Å to either side of the straight path. Its lowest route gave the free path's starts. The plane waves faded out smoothly about a cutoff of 390 eV, with Gaussian smearing of 0.05 eV, and energies are taken to zero width. It was relaxed on 6×4×1 k-points, and its energy is on 10×7×1 (generalised). The DFT code's search for lower electronic states ran on each final structure, and included magnetic ones. HSE06, PBEsol and LDA repeated the highest points as single points on r²SCAN's structures, at 300, 300 and 300 eV. The structures were scaled by 0.990 for PBEsol and 0.977 for LDA, which brings the pure host to that functional's own volume. HSE06 took the coarser mesh, and its energies add r²SCAN's change from that to the finer one. There is no spin–orbit coupling, and no vibration or temperature. Neighbours are listed out to 3.46 Å, or to 1.22 times the nearest one's distance if that is more.", "known_errors": "The energy of slip hasn't been checked against measurements. Cells half as long again moved six curves' tops by 0.3% on average. A search on a wider grid, with about four times the points, found no lower unbroken path for any of 20 curves drawn at random.", "geometry_r2SCAN": {"vector_in_the_printed_cells_ang": [4.637, 0.0, 0.0], "its_length_ang": 4.637, "gap_between_the_atomic_planes_ang": 2.318}, "straight_path": {"highest_energy_mJ_per_m2": {"r2SCAN": 566, "HSE06": 589, "PBEsol": 549, "LDA": 591}, "agreement": "The methods agree on the sign. They span 42, or 7% of their mean size.", "its_share_of_the_vector": 0.5, "steepest_slope_r2SCAN_GPa": 4.32, "curve_r2SCAN": {"share_of_the_vector": [0.062, 0.125, 0.188, 0.25, 0.312, 0.375, 0.438, 0.5], "energy_mJ_per_m2": [12.0, 48.3, 110, 198, 310, 434, 531, 566], "restoring_stress_GPa": [0.83, 1.68, 2.58, 3.49, 4.2, 4.08, 2.4, 0.0], "expansion_along_the_normal_ang": [-0.01, -0.05, -0.1, -0.17, -0.24, -0.26, -0.2, -0.14], "gap_on_the_mesh_eV": [1.74, 1.74, 1.72, 1.68, 1.57, 1.4, 1.31, 1.3], "shortest_distance_across_the_plane_ang": ["Te–Cd 2.84", "Te–Cd 2.86", "Te–Cd 2.89", "Te–Cd 2.93", "Te–Cd 3.02", "Te–Cd 3.17", "Te–Cd 3.40", "Te–Cd 3.62"]}, "at_the_highest_point_r2SCAN": {"on_the_coarser_mesh_mJ_per_m2": 564, "nearest_inequivalent_atoms": [{"element": "Cd", "height_ang": -1.32, "neighbours_ang": "1 Te at 2.764, 2 Te at 2.847", "bader_charge_e": 0.64}, {"element": "Te", "height_ang": -1.12, "neighbours_ang": "1 Cd at 2.828, 2 Cd at 2.847", "bader_charge_e": -0.65}, {"element": "Te", "height_ang": 0.92, "neighbours_ang": "1 Cd at 2.827, 2 Cd at 2.847", "bader_charge_e": -0.65}, {"element": "Cd", "height_ang": 1.12, "neighbours_ang": "1 Te at 2.764, 2 Te at 2.847", "bader_charge_e": 0.64}, {"element": "Cd", "height_ang": 3.22, "neighbours_ang": "1 Te at 2.827, 2 Te at 2.842, 1 Te at 2.888", "bader_charge_e": 0.61}, {"element": "Te", "height_ang": 3.35, "neighbours_ang": "1 Cd at 2.764, 3 Cd at 2.841", "bader_charge_e": -0.59}], "cell_ang": [[4.637, 0.0, 0.0], [0.0, 6.558, 0.0], [0.0, -3.279, 20.727]], "atoms_ang": ["Cd 2.318 3.279 1.255", "Te 0.000 4.918 1.225", "Cd 0.000 0.000 3.513", "Te 2.318 1.639 3.580", "Cd 2.318 3.279 5.958", "Te 0.000 4.918 5.832", "Cd 0.000 0.000 8.058", "Te 2.318 1.639 8.262", "Cd 0.000 3.279 10.504", "Te 2.318 -1.639 10.303", "Cd 2.318 0.000 12.606", "Te 0.000 1.639 12.730", "Cd 0.000 3.279 15.049", "Te 2.318 -1.639 14.983", "Cd 2.318 0.000 17.308", "Te 0.000 1.639 17.338", "Cd 0.000 3.279 19.644", "Te 2.318 -1.639 19.645"]}}, "free_path": {"highest_energy_mJ_per_m2": {"r2SCAN": 471, "HSE06": 456, "PBEsol": 482, "LDA": 558}, "agreement": "The methods agree on the sign. They span 102, or 21% of their mean size.", "its_share_of_the_vector": 0.5, "curve_r2SCAN": {"share_of_the_vector": [0.062, 0.125, 0.188, 0.25, 0.312, 0.375, 0.438, 0.5, 0.562, 0.625, 0.688, 0.75, 0.812, 0.875, 0.938], "energy_mJ_per_m2": [7.8, 44.1, 105, 191, 299, 420, 464, 471, 464, 420, 299, 191, 105, 44.1, 7.8], "restoring_stress_GPa": [0.84, 1.68, 2.53, 3.37, 4.06, 4.03, 0.49, 0.0, -0.49, -4.03, -4.06, -3.37, -2.53, -1.68, -0.84], "expansion_along_the_normal_ang": [-0.01, -0.04, -0.08, -0.14, -0.21, -0.25, 0.45, 0.55, 0.45, -0.25, -0.21, -0.14, -0.08, -0.04, -0.01], "move_to_the_side_ang": [-0.01, -0.01, -0.01, -0.01, -0.01, -0.01, 0.0, 0.0, 0.0, -0.01, -0.01, -0.01, -0.01, -0.01, -0.01], "gap_on_the_mesh_eV": [1.78, 1.76, 1.73, 1.68, 1.57, 1.4, 1.69, 1.68, 1.69, 1.4, 1.57, 1.68, 1.73, 1.76, 1.78], "shortest_distance_across_the_plane_ang": ["Te–Cd 2.84", "Te–Cd 2.86", "Te–Cd 2.88", "Te–Cd 2.92", "Te–Cd 2.98", "Te–Cd 3.14", "Te–Te 4.08", "Te–Te 4.12", "Te–Te 4.08", "Te–Cd 3.14", "Te–Cd 2.98", "Te–Cd 2.92", "Te–Cd 2.88", "Te–Cd 2.86", "Te–Cd 2.84"]}, "at_the_highest_point_r2SCAN": {"on_the_coarser_mesh_mJ_per_m2": 470, "nearest_inequivalent_atoms": [{"element": "Cd", "height_ang": -2.3, "neighbours_ang": "1 Te at 2.775, 2 Te at 2.783", "bader_charge_e": 0.59}, {"element": "Te", "height_ang": -1.6, "neighbours_ang": "2 Cd at 2.783, 1 Cd at 2.804", "bader_charge_e": -0.57}, {"element": "Te", "height_ang": 0.9, "neighbours_ang": "2 Cd at 2.784, 1 Cd at 2.803", "bader_charge_e": -0.57}, {"element": "Cd", "height_ang": 1.6, "neighbours_ang": "1 Te at 2.776, 2 Te at 2.784", "bader_charge_e": 0.59}, {"element": "Cd", "height_ang": 3.29, "neighbours_ang": "1 Te at 2.803, 2 Te at 2.848, 1 Te at 2.876", "bader_charge_e": 0.6}, {"element": "Te", "height_ang": 3.46, "neighbours_ang": "1 Cd at 2.776, 2 Cd at 2.848, 1 Cd at 2.854", "bader_charge_e": -0.61}], "cell_ang": [[4.637, 0.0, 0.0], [0.0, 6.558, 0.0], [0.0, -3.276, 21.418]], "atoms_ang": ["Cd 2.318 3.215 0.871", "Te 0.000 4.857 0.837", "Cd 0.000 -0.045 3.127", "Te 2.318 1.600 3.206", "Cd 2.318 3.187 5.605", "Te 0.000 4.832 5.433", "Cd 0.000 0.338 7.289", "Te 2.318 1.710 7.988", "Cd 0.000 3.623 11.195", "Te 2.318 -1.561 10.496", "Cd 2.318 -0.087 12.879", "Te 0.000 1.558 13.049", "Cd 0.000 3.237 15.357", "Te 2.318 -1.676 15.277", "Cd 2.318 -0.061 17.612", "Te 0.000 1.581 17.647", "Cd 0.000 3.235 19.951", "Te 2.318 -1.684 19.951"]}}, "perfect_crystal_r2SCAN": {"space_group": "F-43m (216)", "unstrained_cell_to_which_the_indices_refer": {"a_ang": 6.558, "b_ang": 6.558, "c_ang": 6.558, "alpha": 90.0, "beta": 90.0, "gamma": 90.0}, "bulk_modulus_at_fixed_shape_and_sites_GPa": 40, "unstrained_gap_eV": 1.17, "atoms": [{"element": "Cd", "neighbours_ang": "4 Te at 2.839", "bader_charge_e": 0.62}, {"element": "Te", "neighbours_ang": "4 Cd at 2.839", "bader_charge_e": -0.62}]}, "run_times": ["r²SCAN relaxation of the perfect crystal, in the DFT code (2 atoms): 9 s on 8 vCPUs (AMD EPYC).", "a search of paths of slip on the learned potential PET-MAD (12 atoms): 46 s on 16 vCPUs (AMD EPYC).", "r²SCAN single points of the perfect crystal, in the DFT code (18 atoms): 147 s on 8 vCPUs (Intel Xeon).", "r²SCAN relaxations and single points along a slip, in the DFT code, 3 runs (18 atoms): 140 to 4,353 s each on 16 vCPUs (AMD EPYC, Intel Xeon, Intel Xeon 6975P-C).", "HSE06 single points on r²SCAN's structures, in the DFT code (18 atoms): 268 s on 16 vCPUs (AMD EPYC).", "PBEsol search for the perfect crystal's volume, in the DFT code (2 atoms): 4 s on 8 vCPUs (AMD EPYC).", "PBEsol single points on r²SCAN's structures, in the DFT code (18 atoms): 151 s on 16 vCPUs (Intel Xeon).", "LDA search for the perfect crystal's volume, in the DFT code (2 atoms): 3 s on 8 vCPUs (AMD EPYC).", "LDA single points on r²SCAN's structures, in the DFT code (18 atoms): 98 s on 16 vCPUs (Intel Xeon)."]}